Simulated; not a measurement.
{"material": "I4/m Zr₅Te₄(110) on R3m InGaZnO₄(11-20)", "family": "metals on semiconductors and insulators", "design": {"substrate": "InGaZnO4", "film": "Zr5Te4", "fit": 1}, "method": "One abrupt interface between two stoichiometric slabs in vacuum, at 0 K, with the film strained to the substrate. Indices are on the axes of each space group's standard setting. Each crystal was relaxed beforehand in r²SCAN+rVV10 in VASP. The learned potential PET-MAD ranked its faces and endings, and with D3 chose the arrangement, and but for magnetic metals and some other magnets set the film's thinning and inner displacements and each slab's far face, which DFT holds as they are. r²SCAN+rVV10 in our DFT code (PAW, 480 eV, dipole correction) relaxed up to 6 Å on each side of the interface, and the same atoms of each slab alone, for up to three pairs of endings. The values are those of the pair with the highest work of separation less the cost of its two cuts, which is the potential's less what the bare slabs gain in DFT. Band edges are those of the unstrained bulk crystals in HSE06, plus any spin–orbit shift from r²SCAN in VASP, lined up by the atoms' potentials in each slab's middle, and followed to the interface along any field there.", "check_against_measurements": {"summary": "The barriers were compared with published measurements on 249 pairs, whatever face was measured and with a pair's two barriers related by its measured gap, and were 0.45 eV off for electrons and 0.53 for holes (root mean square), with the largest misses on wide gaps. Their differences between two substrates under one metal beat predicting none, though for electrons only narrowly without the gaps of over 5 eV, but those between two metals on one substrate didn't: they were 0.44 eV off against 0.38, though 70% of those measured at 0.2 eV or more had the right sign. The works were compared with those of 62 pairs, mostly from liquid drops on ceramics or glass and then raised by 28% (the median by which the solid metals' calculated surface energies exceed their liquids' measured surface tensions), and were 0.76 J/m² too high on average, most of all on nitrides, SiC and diamond, and their differences were worse than predicting none (1.04 against 0.54 J/m²). The dipole is unchecked. Where two metals' barriers were calculated to differ by 0.65 eV or more, the measured difference was typically a third of that, so a ranking of metals is the calculation's, and may not hold in real contacts. The 25 electron barriers that were calculated at 0.6 eV or less, with 1.5 eV or more for holes, were 0.5 eV too low on average. About a fifth of the library was added after this comparison: most of its magnets, ordered alloys and semimetals, every crystal of over 24 atoms, and those with Pr, Nd or a noble gas. Eleven electron barriers with those metals, seven of them Cr's, were then 0.77 eV off, or 0.43 without Cr on BN, which was 2.2 eV too low. Three more were stopped unfinished.", "properties": {"electron barrier": {"bar": "missed, with an error in a change of substrate of 0.63 eV, against a bar of 0.40 and 1.31 for predicting no change", "least_change_taken_as_resolved": "0.65 eV"}, "hole barrier": {"bar": "missed, with an error in a change of substrate of 0.80 eV, against a bar of 0.40 and 1.71 for predicting no change", "least_change_taken_as_resolved": "0.8 eV"}}, "failed": {"a barrier's change between two metals on one substrate": "an error of 0.44 eV, against a bar of 0.40 and 0.38 for predicting no change", "work of separation": "an error in a change of 1.04 J/m², against a bar of 0.45 and 0.54 for predicting no change"}}, "known_limit": "Against measurements of liquid metals on crystals with a gap, this method's works of separation did worse than predicting no change. They are those of ideal, clean faces, and can be many times the measured ones, above all on diamond, SiC and nitrides. Our DFT code often warns that a k-mesh, which is shifted off Γ, lacks the crystal's symmetry. For 107 bulk crystals with that warning, the HSE06 gaps were within 0.1 eV of VASP's. Its effect on the slabs is untested.", "warnings": ["InGaZnO₄ is a small ordered cell, which stands for a crystal whose mixed atoms are usually disordered. Its gap and band edges may differ from a random one's by a few tenths of an eV.", "Nothing tests how far the two crystals would react in time, or whether this interface could be grown. Other faces, endings or oxygen contents can give very different values."], "caution": "Some of these results are doubtful; see the notes after them.", "substrate": {"formula": "InGaZnO4", "space_group": "R3m", "lattice_lengths_A": [3.31, 3.31, 25.721], "face": "(11-20)", "cells_in_the_ending": 1, "outer_planes_before_relaxing": "InGaZnO₄, InGaZnO₄ at 1.7 Å", "on_the_relaxed_bare_face": "each element's outermost atom lies at a depth of 0.0 Å for O, 0.3 Å for In, 0.3 Å for Ga and 0.4 Å for Zn", "hse06_gap_eV": 2.99, "r2scan_rvv10_gap_without_spin_orbit_coupling_eV": 1.71, "spin_orbit_coupling_included": true, "bare_ionisation_energy_eV": 7.15, "bare_electron_affinity_eV": 4.16}, "film": {"formula": "Zr5Te4", "space_group": "I4/m", "lattice_lengths_A": [10.804, 10.804, 3.87], "face": "(110)", "cells_in_the_ending": 1, "outer_planes_before_relaxing": "ZrTe, Te at 0.8 Å, Zr at 2.1 Å, Zr at 2.5 Å", "on_the_relaxed_bare_face": "each element's outermost atom lies at a depth of 0.0 Å for Te and 0.3 Å for Zr", "note": "The lattice lengths are the unstrained crystal's, and the bare levels the strained film's.", "bare_work_function_eV": 3.6}, "fit": "5 cells of Zr₅Te₄(110) on 3 of InGaZnO₄(11-20), with [1-1-3] along [2-201], in 147.5 Å² and 321 atoms; the film is strained by +2.2% and −2.4% in the plane and +0.3% along its normal", "values": {"electron_barrier_eV": -0.17, "hole_barrier_eV": 3.16, "work_of_separation_J_per_m2": 1.29, "shortest_distance_across_A": 1.94, "interface_dipole_eV": -0.39}, "standard_errors": {"electron_barrier_eV": 0.2, "hole_barrier_eV": 0.2, "interface_dipole_eV": 0.2}, "definitions": {"electron_barrier_eV": "The substrate's conduction edge less the Fermi level.", "hole_barrier_eV": "The Fermi level less the substrate's valence edge.", "work_of_separation_J_per_m2": "The energy to part the interface into two relaxed slabs, with the film still strained.", "shortest_distance_across_A": "The shortest distance between an atom of the substrate and one of the film.", "interface_dipole_eV": "How far joining raises the film's levels against the substrate's, from where a common vacuum level puts them.", "standard_errors": "Rough allowances for tied endings, a field in a slab, charge in r²SCAN's bands or a semimetal's gap on the k-mesh. They aren't statistical, and leave out the method's own error."}, "search": ["the learned potential PET-MAD, with D3's dispersion, relaxed 32 placings, and has a work of separation of 1.38 J/m² for this one", "InGaZnO₄ ends, before relaxing and in one cell of its face, in InGaZnO₄, InGaZnO₄ at 1.7 Å", "Zr₅Te₄ ends, before relaxing and in one cell of its face, in ZrTe, Te at 0.8 Å, Zr at 2.1 Å, Zr at 2.5 Å"], "other_endings": [], "bonding": "shortest distance across 1.94 Å (Zr–O, the film's atom first); contacts within 1.17 times their covalent radii and 0.7 Å of both atoms' shortest: Zr–O 5.4 per nm² at 1.94–2.54 Å, Te–Zn 0.7 per nm² at 2.67 Å, Te–Ga 0.7 per nm² at 2.72 Å, Te–In 0.7 per nm² at 2.74 Å, Zr–Zn 0.7 per nm² at 2.85 Å, Zr–In 1.4 per nm² at 2.90–2.96 Å", "structure": {"cell_A": [[-3.822, 8.574, 0.0], [-13.377, -8.574, 0.0], [0.0, 0.0, 46.08]], "symbols": "Zn In Ga O O O O Zn In Ga O O O O Zn In Ga O O O O Zn In Ga O O O O Zn In Ga O O O O Zn In Ga O O O O Zn In Ga O O O O Zn In Ga O O O O Zn In Ga O O O O Zn In Ga O O O O Zn In Ga O O O O Zn In Ga O O O O Zn In Ga O O O O Zn In Ga O O O O Zn In Ga O O O O Zn In Ga O O O O Zn In Ga O O O O Zn In Ga O O O O Zn In Ga O O O O Zn In Ga O O O O Zn In Ga O O O O Zn In Ga O O O O Zn In Ga O O O O Zn In Ga O O O O Zn In Ga O O O O Zn In Ga O O O O Zn In Ga O O O O Zn In Ga O O O O Zn In Ga O O O O Zn In Ga O O O O Zn In Ga O O O O Zn In Ga O O O O Zn In Ga O O O O Te Zr Te Zr Zr Zr Te Zr Te Te Zr Te Zr Zr Zr Te Zr Te Te Zr Te Zr Zr Zr Te Zr Te Te Zr Te Zr Zr Zr Te Zr Te Te Zr Te Zr Zr Zr Te Zr Te Te Zr Te Zr Zr Zr Te Zr Te Te Zr Te Zr Zr Zr Te Zr Te Te Zr Te Zr Zr Zr Te Zr Te Te Zr Te Zr Zr Zr Te Zr Te Te Zr Te Zr Zr Zr Te Zr Te", "substrate_atoms": 231, "positions_from_the_learned_potential_A": [[-5.37, 0.28, 7.48], [-9.53, 3.44, 7.37], [-4.01, -2.56, 7.39], [-5.86, -2.84, 7.26], [-3.81, -0.74, 7.14], [-7.58, 4.18, 7.11], [-5.42, 2.14, 7.22], [-8.55, -0.01, 8.77], [-6.66, 3.05, 8.78], [-4.81, 6.09, 8.87], [-6.7, 6.1, 8.93], [-0.88, -0.51, 8.75], [-10.59, 4.14, 9.1], [-8.55, 2.0, 8.78], [-5.71, -0.02, 10.53], [-9.55, 2.96, 10.54], [-7.65, 6.05, 10.55], [-5.73, -2.4, 10.52], [-3.78, -0.5, 10.48], [-7.68, 4.1, 10.51], [-5.75, 1.94, 10.51], [-8.6, 0.01, 12.17], [-6.69, 3.03, 12.17], [-4.78, 6.06, 12.17], [-6.69, 6.07, 12.17], [-0.96, -0.55, 12.17], [-10.51, 4.11, 12.17], [-8.6, 1.97, 12.17], [-5.73, 0.01, 13.83], [-9.55, 3.03, 13.83], [-7.64, 6.06, 13.83], [-5.73, -2.5, 13.83], [-3.82, -0.55, 13.83], [-7.64, 4.11, 13.83], [-5.73, 1.97, 13.83], [-8.6, 0.01, 15.48], [-6.69, 3.03, 15.48], [-4.78, 6.06, 15.48], [-6.69, 6.07, 15.48], [-0.96, -0.55, 15.48], [-10.51, 4.11, 15.48], [-8.6, 1.97, 15.48], [-5.73, 0.01, 17.14], [-9.55, 3.03, 17.14], [-7.64, 6.06, 17.14], [-5.73, -2.5, 17.14], [-3.82, -0.55, 17.14], [-7.64, 4.11, 17.14], [-5.73, 1.97, 17.14], [-8.6, 0.01, 18.79], [-6.69, 3.03, 18.79], [-4.78, 6.06, 18.79], [-6.69, 6.07, 18.79], [-0.96, -0.55, 18.79], [-10.51, 4.11, 18.79], [-8.6, 1.97, 18.79], [-5.66, 0.1, 20.29], [-9.53, 3.09, 20.39], [-7.63, 6.07, 20.43], [-5.71, -2.58, 20.43], [-3.84, -0.53, 20.45], [-7.61, 4.1, 20.48], [-5.7, 2.04, 20.57], [-8.46, 0.05, 21.76], [-6.66, 3.14, 22.18], [-4.78, 6.14, 22.06], [-6.7, 6.11, 22.1], [-1.09, -0.49, 21.89], [-10.49, 4.08, 22.1], [-8.55, 1.92, 22.14], [-5.74, -0.12, 23.41], [-9.5, 3.04, 23.65], [-3.88, -2.49, 23.7], [-5.8, -2.37, 23.76], [-3.83, -0.44, 23.8], [-7.69, 4.18, 23.7], [-5.74, 1.64, 24.12], [-13.01, -8.29, 7.48], [-3.8, 3.44, 7.37], [-15.48, -2.56, 7.39], [-3.95, 5.73, 7.26], [-15.27, -0.74, 7.14], [-15.22, -4.39, 7.11], [-13.06, -6.43, 7.22], [-2.82, -0.01, 8.77], [-14.31, -5.52, 8.78], [-12.45, -2.49, 8.87], [-14.34, -2.48, 8.93], [-12.35, -0.51, 8.75], [-4.85, 4.14, 9.1], [-2.82, 2.0, 8.78], [-17.18, -0.02, 10.53], [-3.82, 2.96, 10.54], [-15.29, -2.52, 10.55], [-3.82, 6.18, 10.52], [-15.24, -0.5, 10.48], [-1.95, 4.1, 10.51], [-13.4, -6.63, 10.51], [-2.87, 0.01, 12.17], [-14.33, -5.54, 12.17], [-12.42, -2.52, 12.17], [-14.33, -2.5, 12.17], [-12.42, -0.55, 12.17], [-4.78, 4.11, 12.17], [-2.87, 1.97, 12.17], [-13.38, -8.57, 13.83], [-3.82, 3.03, 13.83], [-15.29, -2.52, 13.83], [-3.82, 6.07, 13.83], [-15.29, -0.55, 13.83], [-1.91, 4.11, 13.83], [-13.38, -6.6, 13.83], [-2.87, 0.01, 15.48], [-14.33, -5.54, 15.48], [-12.42, -2.52, 15.48], [-14.33, -2.5, 15.48], [-12.42, -0.55, 15.48], [-4.78, 4.11, 15.48], [-2.87, 1.97, 15.48], [-13.38, -8.57, 17.14], [-3.82, 3.03, 17.14], [-15.29, -2.52, 17.14], [-3.82, 6.07, 17.14], [-15.29, -0.55, 17.14], [-1.91, 4.11, 17.14], [-13.38, -6.6, 17.14], [-2.87, 0.01, 18.79], [-14.33, -5.54, 18.79], [-12.42, -2.52, 18.79], [-14.33, -2.5, 18.79], [-12.42, -0.55, 18.79], [-4.78, 4.11, 18.79], [-2.87, 1.97, 18.79], [-13.37, -8.49, 20.36], [-3.78, 3.12, 20.44], [-15.27, -2.53, 20.42], [-3.81, 5.99, 20.44], [-15.31, -0.56, 20.49], [-1.85, 4.1, 20.53], [-13.35, -6.54, 20.48], [-2.92, 0.1, 22.09], [-14.24, -5.52, 22.21], [-12.29, -2.55, 22.14], [-14.23, -2.5, 22.04], [-12.41, -0.54, 22.02], [-4.77, 4.16, 22.24], [-2.83, 2.08, 22.15], [-3.82, 8.49, 23.47], [-3.81, 3.05, 23.77], [-15.22, -2.49, 23.62], [-3.63, 6.56, 23.51], [-14.58, -0.81, 24.17], [-15.23, -4.29, 24.02], [-13.25, -6.83, 23.58], [-11.1, 0.28, 7.48], [-11.44, -5.14, 7.37], [-9.75, -2.56, 7.39], [-11.59, -2.84, 7.26], [-9.54, -0.74, 7.14], [-9.49, -4.39, 7.11], [-11.15, 2.14, 7.22], [-14.28, -0.01, 8.77], [-12.4, 3.05, 8.78], [-6.72, -2.49, 8.87], [-8.61, -2.48, 8.93], [-6.62, -0.51, 8.75], [-12.5, -4.44, 9.1], [-10.46, -6.57, 8.78], [-11.45, -0.02, 10.53], [-11.46, -5.61, 10.54], [-9.56, -2.52, 10.55], [-11.46, -2.4, 10.52], [-9.51, -0.5, 10.48], [-9.59, -4.48, 10.51], [-11.49, 1.94, 10.51], [-14.33, 0.01, 12.17], [-12.42, 3.03, 12.17], [-6.69, -2.52, 12.17], [-8.6, -2.5, 12.17], [-6.69, -0.55, 12.17], [-12.42, -4.47, 12.17], [-10.51, -6.6, 12.17], [-11.47, 0.01, 13.83], [-11.47, -5.54, 13.83], [-9.55, -2.52, 13.83], [-11.47, -2.5, 13.83], [-9.55, -0.55, 13.83], [-9.55, -4.47, 13.83], [-11.47, 1.97, 13.83], [-14.33, 0.01, 15.48], [-12.42, 3.03, 15.48], [-6.69, -2.52, 15.48], [-8.6, -2.5, 15.48], [-6.69, -0.55, 15.48], [-12.42, -4.47, 15.48], [-10.51, -6.6, 15.48], [-11.47, 0.01, 17.14], [-11.47, -5.54, 17.14], [-9.55, -2.52, 17.14], [-11.47, -2.5, 17.14], [-9.55, -0.55, 17.14], [-9.55, -4.47, 17.14], [-11.47, 1.97, 17.14], [-14.33, 0.01, 18.79], [-12.42, 3.03, 18.79], [-6.69, -2.52, 18.79], [-8.6, -2.5, 18.79], [-6.69, -0.55, 18.79], [-12.42, -4.47, 18.79], [-10.51, -6.6, 18.79], [-11.49, 0.04, 20.37], [-11.46, -5.5, 20.47], [-9.57, -2.56, 20.4], [-11.45, -2.57, 20.44], [-9.62, -0.56, 20.4], [-9.52, -4.49, 20.51], [-11.4, 1.98, 20.46], [-14.27, -0.02, 22.05], [-12.39, 2.95, 22.1], [-6.69, -2.56, 22.05], [-8.58, -2.41, 22.02], [-6.68, -0.58, 21.88], [-12.31, -4.47, 22.31], [-10.44, -6.64, 22.08], [-11.53, -0.13, 23.67], [-11.41, -5.83, 23.94], [-9.36, -2.71, 23.71], [-11.07, -2.11, 23.55], [-8.23, -1.66, 24.68], [-8.86, -4.47, 23.98], [-11.43, 1.84, 23.82], [-15.24, -0.32, 38.97], [-2.87, 2.11, 38.62], [-13.45, -5.75, 38.19], [-11.08, -6.85, 36.87], [-11.84, 2.31, 36.37], [-1.15, 1.18, 35.97], [-15.97, 0.08, 34.65], [-13.2, 0.81, 33.94], [-14.15, -5.37, 33.87], [-14.31, 1.43, 31.3], [-1.89, 3.83, 31.23], [-1.02, 1.13, 30.52], [-15.85, -0.04, 29.21], [-12.79, 0.67, 28.79], [-13.6, -5.64, 28.31], [-11.21, -6.79, 27.11], [-14.14, -0.8, 26.17], [-1.66, 1.39, 26.27], [-9.5, -5.46, 38.97], [-14.34, -3.04, 38.62], [-11.54, -2.32, 38.19], [-9.17, -3.42, 36.87], [-6.11, -2.83, 36.37], [-12.61, -3.97, 35.97], [-10.24, -5.07, 34.65], [-7.47, -4.33, 33.94], [-12.24, -1.94, 33.87], [-8.58, -3.71, 31.3], [-13.35, -1.32, 31.23], [-12.51, -4.02, 30.53], [-10.15, -5.11, 29.24], [-7.11, -4.5, 28.79], [-11.68, -2.21, 28.38], [-9.33, -3.39, 27.08], [-12.63, 2.67, 25.54], [-13.14, -3.55, 26.24], [-3.77, 4.83, 38.97], [-4.78, -1.32, 38.62], [-1.99, -0.61, 38.19], [-3.44, 6.87, 36.87], [-13.76, -1.12, 36.37], [-6.88, 6.32, 35.97], [-4.5, 5.22, 34.65], [-15.11, -2.62, 33.94], [-2.69, -0.23, 33.87], [-16.22, -2.0, 31.3], [-3.8, 0.4, 31.23], [-6.76, 6.28, 30.53], [-4.37, 5.17, 29.19], [-14.7, -2.83, 28.77], [-2.02, -0.57, 28.36], [-3.48, 6.86, 26.93], [-2.61, 4.1, 26.17], [-3.64, -1.96, 26.36], [-5.68, 1.4, 38.97], [-10.51, 3.82, 38.62], [-7.72, 4.54, 38.19], [-5.35, 3.44, 36.87], [-2.29, 4.03, 36.37], [-8.79, 2.89, 35.97], [-6.41, 1.79, 34.65], [-3.64, 2.53, 33.94], [-8.42, 4.92, 33.87], [-4.76, 3.15, 31.3], [-5.71, -3.03, 31.23], [-8.69, 2.86, 30.58], [-6.32, 1.75, 29.22], [-3.24, 2.27, 28.75], [-7.82, 4.59, 28.41], [-5.43, 3.5, 27.04], [-4.54, 0.95, 25.71], [-9.5, 3.39, 26.37], [-7.59, -2.03, 38.97], [-12.43, 0.39, 38.62], [-9.63, 1.11, 38.19], [-7.26, 0.01, 36.87], [-4.2, 0.6, 36.37], [-10.7, -0.54, 35.97], [-8.32, -1.64, 34.65], [-5.56, -0.9, 33.94], [-10.33, 1.49, 33.87], [-6.67, -0.28, 31.3], [-11.44, 2.11, 31.23], [-10.56, -0.56, 30.52], [-8.18, -1.64, 29.15], [-5.16, -1.08, 28.75], [-9.69, 1.26, 28.37], [-7.29, 0.21, 26.98], [-6.77, -2.35, 25.76], [-11.28, -0.12, 26.34]], "relaxed_positions_A": [[-5.37, 0.28, 7.48], [-9.53, 3.44, 7.37], [-4.01, -2.56, 7.39], [-5.86, -2.84, 7.26], [-3.81, -0.74, 7.14], [-7.58, 4.18, 7.11], [-5.42, 2.14, 7.22], [-8.55, -0.01, 8.77], [-6.66, 3.05, 8.78], [-4.81, 6.09, 8.87], [-6.7, 6.1, 8.93], [-0.88, -0.51, 8.75], [-10.59, 4.14, 9.1], [-8.55, 2.0, 8.78], [-5.71, -0.02, 10.53], [-9.55, 2.96, 10.54], [-7.65, 6.05, 10.55], [-5.73, -2.4, 10.52], [-3.78, -0.5, 10.48], [-7.68, 4.1, 10.51], [-5.75, 1.94, 10.51], [-8.6, 0.01, 12.17], [-6.69, 3.03, 12.17], [-4.78, 6.06, 12.17], [-6.69, 6.07, 12.17], [-0.96, -0.55, 12.17], [-10.51, 4.11, 12.17], [-8.6, 1.97, 12.17], [-5.73, 0.01, 13.83], [-9.55, 3.03, 13.83], [-7.64, 6.06, 13.83], [-5.73, -2.5, 13.83], [-3.82, -0.55, 13.83], [-7.64, 4.11, 13.83], [-5.73, 1.97, 13.83], [-8.6, 0.01, 15.48], [-6.69, 3.03, 15.48], [-4.78, 6.06, 15.48], [-6.69, 6.07, 15.48], [-0.96, -0.55, 15.48], [-10.51, 4.11, 15.48], [-8.6, 1.97, 15.48], [-5.73, 0.01, 17.14], [-9.55, 3.03, 17.14], [-7.64, 6.06, 17.14], [-5.73, -2.5, 17.14], [-3.82, -0.55, 17.14], [-7.64, 4.11, 17.14], [-5.73, 1.97, 17.14], [-8.6, 0.01, 18.79], [-6.69, 3.03, 18.79], [-4.78, 6.06, 18.79], [-6.69, 6.07, 18.79], [-0.96, -0.55, 18.79], [-10.51, 4.11, 18.79], [-8.6, 1.97, 18.79], [-5.66, 0.09, 20.32], [-9.51, 3.07, 20.41], [-7.63, 6.05, 20.44], [-5.71, -2.57, 20.42], [-3.83, -0.54, 20.44], [-7.6, 4.08, 20.48], [-5.71, 2.03, 20.53], [-8.49, 0.01, 21.8], [-6.65, 3.06, 22.24], [-4.79, 6.13, 22.06], [-6.7, 6.14, 22.1], [-1.1, -0.48, 21.89], [-10.48, 4.07, 22.09], [-8.56, 1.89, 22.13], [-5.75, -0.09, 23.43], [-9.51, 3.02, 23.66], [-3.88, -2.49, 23.72], [-5.82, -2.39, 23.76], [-3.87, -0.44, 23.79], [-7.71, 4.19, 23.66], [-5.72, 1.74, 23.96], [-13.01, -8.29, 7.48], [-3.8, 3.44, 7.37], [-15.48, -2.56, 7.39], [-3.95, 5.73, 7.26], [-15.27, -0.74, 7.14], [-15.22, -4.39, 7.11], [-13.06, -6.43, 7.22], [-2.82, -0.01, 8.77], [-14.31, -5.52, 8.78], [-12.45, -2.49, 8.87], [-14.34, -2.48, 8.93], [-12.35, -0.51, 8.75], [-4.85, 4.14, 9.1], [-2.82, 2.0, 8.78], [-17.18, -0.02, 10.53], [-3.82, 2.96, 10.54], [-15.29, -2.52, 10.55], [-3.82, 6.18, 10.52], [-15.24, -0.5, 10.48], [-1.95, 4.1, 10.51], [-13.4, -6.63, 10.51], [-2.87, 0.01, 12.17], [-14.33, -5.54, 12.17], [-12.42, -2.52, 12.17], [-14.33, -2.5, 12.17], [-12.42, -0.55, 12.17], [-4.78, 4.11, 12.17], [-2.87, 1.97, 12.17], [-13.38, -8.57, 13.83], [-3.82, 3.03, 13.83], [-15.29, -2.52, 13.83], [-3.82, 6.07, 13.83], [-15.29, -0.55, 13.83], [-1.91, 4.11, 13.83], [-13.38, -6.6, 13.83], [-2.87, 0.01, 15.48], [-14.33, -5.54, 15.48], [-12.42, -2.52, 15.48], [-14.33, -2.5, 15.48], [-12.42, -0.55, 15.48], [-4.78, 4.11, 15.48], [-2.87, 1.97, 15.48], [-13.38, -8.57, 17.14], [-3.82, 3.03, 17.14], [-15.29, -2.52, 17.14], [-3.82, 6.07, 17.14], [-15.29, -0.55, 17.14], [-1.91, 4.11, 17.14], [-13.38, -6.6, 17.14], [-2.87, 0.01, 18.79], [-14.33, -5.54, 18.79], [-12.42, -2.52, 18.79], [-14.33, -2.5, 18.79], [-12.42, -0.55, 18.79], [-4.78, 4.11, 18.79], [-2.87, 1.97, 18.79], [-13.37, -8.48, 20.38], [-3.79, 3.11, 20.46], [-15.28, -2.53, 20.43], [-3.81, 6.01, 20.42], [-15.31, -0.55, 20.49], [-1.87, 4.1, 20.51], [-13.36, -6.53, 20.47], [-2.94, 0.09, 22.11], [-14.27, -5.53, 22.23], [-12.31, -2.55, 22.12], [-14.24, -2.5, 22.02], [-12.42, -0.54, 22.02], [-4.77, 4.17, 22.21], [-2.85, 2.07, 22.15], [-3.83, 8.48, 23.48], [-3.84, 3.05, 23.78], [-15.23, -2.49, 23.61], [-3.64, 6.55, 23.5], [-14.62, -0.78, 24.13], [-15.22, -4.3, 23.97], [-13.23, -6.84, 23.56], [-11.1, 0.28, 7.48], [-11.44, -5.14, 7.37], [-9.75, -2.56, 7.39], [-11.59, -2.84, 7.26], [-9.54, -0.74, 7.14], [-9.49, -4.39, 7.11], [-11.15, 2.14, 7.22], [-14.28, -0.01, 8.77], [-12.4, 3.05, 8.78], [-6.72, -2.49, 8.87], [-8.61, -2.48, 8.93], [-6.62, -0.51, 8.75], [-12.5, -4.44, 9.1], [-10.46, -6.57, 8.78], [-11.45, -0.02, 10.53], [-11.46, -5.61, 10.54], [-9.56, -2.52, 10.55], [-11.46, -2.4, 10.52], [-9.51, -0.5, 10.48], [-9.59, -4.48, 10.51], [-11.49, 1.94, 10.51], [-14.33, 0.01, 12.17], [-12.42, 3.03, 12.17], [-6.69, -2.52, 12.17], [-8.6, -2.5, 12.17], [-6.69, -0.55, 12.17], [-12.42, -4.47, 12.17], [-10.51, -6.6, 12.17], [-11.47, 0.01, 13.83], [-11.47, -5.54, 13.83], [-9.55, -2.52, 13.83], [-11.47, -2.5, 13.83], [-9.55, -0.55, 13.83], [-9.55, -4.47, 13.83], [-11.47, 1.97, 13.83], [-14.33, 0.01, 15.48], [-12.42, 3.03, 15.48], [-6.69, -2.52, 15.48], [-8.6, -2.5, 15.48], [-6.69, -0.55, 15.48], [-12.42, -4.47, 15.48], [-10.51, -6.6, 15.48], [-11.47, 0.01, 17.14], [-11.47, -5.54, 17.14], [-9.55, -2.52, 17.14], [-11.47, -2.5, 17.14], [-9.55, -0.55, 17.14], [-9.55, -4.47, 17.14], [-11.47, 1.97, 17.14], [-14.33, 0.01, 18.79], [-12.42, 3.03, 18.79], [-6.69, -2.52, 18.79], [-8.6, -2.5, 18.79], [-6.69, -0.55, 18.79], [-12.42, -4.47, 18.79], [-10.51, -6.6, 18.79], [-11.49, 0.04, 20.4], [-11.46, -5.52, 20.48], [-9.57, -2.56, 20.41], [-11.46, -2.56, 20.42], [-9.62, -0.57, 20.39], [-9.53, -4.49, 20.5], [-11.41, 1.99, 20.44], [-14.29, -0.01, 22.09], [-12.38, 2.94, 22.12], [-6.69, -2.57, 22.05], [-8.58, -2.41, 22.0], [-6.69, -0.59, 21.89], [-12.33, -4.47, 22.28], [-10.45, -6.63, 22.08], [-11.54, -0.16, 23.69], [-11.43, -5.79, 23.93], [-9.36, -2.73, 23.7], [-11.06, -2.13, 23.51], [-8.27, -1.63, 24.65], [-8.8, -4.46, 23.97], [-11.45, 1.82, 23.8], [-15.24, -0.31, 38.99], [-2.87, 2.11, 38.65], [-13.46, -5.75, 38.21], [-11.09, -6.84, 36.89], [-11.85, 2.32, 36.4], [-1.15, 1.18, 36.0], [-15.97, 0.08, 34.68], [-13.2, 0.82, 33.96], [-14.16, -5.36, 33.9], [-14.31, 1.44, 31.32], [-1.89, 3.84, 31.25], [-1.02, 1.15, 30.54], [-15.89, -0.04, 29.2], [-12.8, 0.63, 28.81], [-13.53, -5.67, 28.32], [-11.17, -6.84, 27.09], [-14.2, -0.87, 26.14], [-1.68, 1.41, 26.27], [-9.51, -5.45, 38.99], [-14.34, -3.03, 38.65], [-11.54, -2.32, 38.21], [-9.17, -3.41, 36.89], [-6.12, -2.83, 36.4], [-12.62, -3.96, 36.0], [-10.24, -5.06, 34.68], [-7.47, -4.32, 33.96], [-12.25, -1.94, 33.9], [-8.58, -3.71, 31.32], [-13.36, -1.31, 31.25], [-12.5, -4.02, 30.55], [-10.15, -5.13, 29.2], [-7.12, -4.52, 28.81], [-11.61, -2.23, 28.4], [-9.3, -3.4, 27.06], [-12.6, 2.65, 25.54], [-13.1, -3.56, 26.26], [-3.77, 4.84, 38.99], [-4.78, -1.32, 38.65], [-1.99, -0.6, 38.21], [-3.44, 6.88, 36.89], [-13.76, -1.11, 36.4], [-6.88, 6.33, 36.0], [-4.51, 5.23, 34.68], [-15.11, -2.61, 33.96], [-2.69, -0.22, 33.9], [-16.23, -1.99, 31.32], [-3.8, 0.41, 31.25], [-6.76, 6.29, 30.57], [-4.39, 5.18, 29.2], [-14.71, -2.86, 28.78], [-2.01, -0.56, 28.39], [-3.49, 6.86, 26.96], [-2.6, 4.17, 26.15], [-3.64, -1.91, 26.37], [-5.68, 1.41, 38.99], [-10.52, 3.83, 38.65], [-7.72, 4.54, 38.21], [-5.35, 3.45, 36.89], [-2.29, 4.03, 36.4], [-8.79, 2.9, 36.0], [-6.42, 1.8, 34.68], [-3.65, 2.53, 33.96], [-8.42, 4.92, 33.9], [-4.76, 3.15, 31.32], [-5.71, -3.02, 31.25], [-8.68, 2.86, 30.57], [-6.31, 1.76, 29.19], [-3.24, 2.3, 28.73], [-7.8, 4.63, 28.41], [-5.42, 3.54, 27.02], [-4.56, 0.99, 25.78], [-9.51, 3.43, 26.37], [-7.59, -2.02, 38.99], [-12.43, 0.4, 38.65], [-9.63, 1.11, 38.21], [-7.26, 0.02, 36.89], [-4.2, 0.6, 36.4], [-10.7, -0.53, 36.0], [-8.33, -1.63, 34.68], [-5.56, -0.9, 33.96], [-10.34, 1.49, 33.9], [-6.67, -0.28, 31.32], [-11.44, 2.12, 31.25], [-10.56, -0.55, 30.54], [-8.18, -1.65, 29.12], [-5.14, -1.03, 28.78], [-9.69, 1.26, 28.35], [-7.27, 0.22, 26.97], [-6.79, -2.3, 25.7], [-11.33, -0.11, 26.35]], "largest_force_eV_per_A": 0.068}, "notes_on_the_results": {"warnings": ["The Fermi level has reached r²SCAN's own conduction band, whose carriers hold it back, so the barriers are less sure. The edges are read just behind the relaxed atoms.", "A negative barrier's size isn't reliable, since the edges were corrected after the charge had settled, and the k-mesh misses the band's extremum. It means that there is little or no barrier, and that the other is about the gap.", "The joined cell has rearranged, moving an atom of O in InGaZnO₄ by 1.9 Å, and another search could end elsewhere.", "The crystals have begun to react or mix, and the values include that. These atoms have lost at least half of their shortest bonds to their own crystal, and are bonded to the other: 1 O of InGaZnO₄ (from Zn to Zr)."]}, "run_times": ["structure search with the learned potential PET-MAD and D3 (321 atoms): 1,001 s on 16 vCPUs (Intel Xeon).", "r²SCAN+rVV10 potentials and edges of a bulk crystal in our DFT code (7 atoms): 7 s on 16 vCPUs (AMD EPYC).", "HSE06 band edges of a bulk crystal in our DFT code (7 atoms): 10 s on 16 vCPUs (AMD EPYC).", "r²SCAN+rVV10 relaxation of a slab in our DFT code, 3 runs (90 to 321 atoms): 85 to 1,375 s each on 16 vCPUs (AMD EPYC, Intel Xeon).", "r²SCAN+rVV10 single point of a slab in our DFT code (321 atoms): 498 s on 60 vCPUs (Intel Xeon).", "r²SCAN+rVV10 single point of a slab in our DFT code, 2 runs (90 to 231 atoms): 53 to 533 s each on 16 vCPUs (AMD EPYC)."]}